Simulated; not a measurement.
{"formula": "Cs2NaScP2", "space_group": "Ibam", "property": "band gap", "method": {"name": "HSE06, without phonons or spin–orbit coupling, but for the values that name the coupling", "program": "dft", "known_error": "In our tests on 150 semiconductors to which it gave 1 to 4 eV, HSE06 missed the measured gap by 0.3 eV on average, and was up to about 1 eV too narrow in ionic ones."}, "notes": ["HSE06's band edges were sought on its k-mesh, at points where the ground state's bands lie at or near their edges, and where its own levels pointed to a narrower gap. So a place that symmetry doesn't fix is usually taken from those bands, and is only rough.", "Coordinates of k are in the reciprocal axes of the conventional cell."], "values": {"band_gap_eV": 1.92, "gap_type": "indirect", "valence_top_at": "near k = (0.5, 0, 0)", "conduction_bottom_at": "Γ", "least_direct_gap_eV": 2.32, "least_direct_gap_at": "near k = (0.5, 0, 0)", "band_gap_with_spin_orbit_eV": 1.92}, "structure": {"cell": {"a": 6.864, "b": 15.968, "c": 6.73}, "sites": [["Cs", "8j", 0.2123, 0.182, 0], ["Na", "4a", 0, 0, 0.25], ["Sc", "4b", 0.5, 0, 0.25], ["P", "8j", 0.2094, 0.4147, 0]], "relaxed_in": "r²SCAN+rVV10", "starting_structure": "a guess, made by putting other elements into another crystal's structure, and relaxing or resizing it with learned potentials"}, "ground_state": {"method": "r²SCAN+rVV10", "program": "dft", "energy_above_hull_meV_per_atom": 0, "band_gap_eV": 1.49, "magnetic_order": "none"}, "notes_on_the_results": {"notes": ["Spin–orbit coupling doesn't change the gap in r²SCAN on this structure, and so is taken not to change HSE06's."]}, "run_times": {"this_property": ["HSE06 single point with band energies (12 atoms, 48 k-points, bands at 2 k-points): 20 s on 16 vCPUs (Intel Xeon).", "r²SCAN single point, 2 runs (12 atoms): 6 s (32 k-points) and 16 s (120 k-points) on 4 vCPUs.", "r²SCAN single point with band energies (12 atoms, 32 k-points, bands at 61 k-points): 7 s on 16 vCPUs (AMD EPYC).", "r²SCAN single point with band energies (12 atoms, 32 k-points, bands at 20 k-points): 11 s on 4 vCPUs (AMD EPYC).", "r²SCAN+SOC single point with band energies (12 atoms, 32 k-points, with a search for the band edges over many further k-points): 17 s on 16 vCPUs (AMD EPYC).", "Together these used 14 vCPU-minutes.", "Of these, the runs added for a study of the band edges with spin–orbit coupling (methods run: r²SCAN, r²SCAN+SOC) used 8.6 vCPU-minutes.", "A calculation may also rest on runs that weren't added for it."]}}